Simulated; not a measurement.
{"formula": "NaLa3GeS7", "space_group": "P6_3", "property": "band gap", "method": {"name": "HSE06, without phonons or spin–orbit coupling, but for the values that name the coupling", "program": "dft", "known_error": "In our tests on 150 semiconductors to which it gave 1 to 4 eV, HSE06 missed the measured gap by 0.3 eV on average, and was up to about 1 eV too narrow in ionic ones."}, "structure": {"cell": {"a": 10.472, "c": 5.888}, "sites": [["Na", "2a", 0, 0, 0], ["La", "6c", 0.1247, 0.3599, 0.2655], ["Ge", "2b", "1/3", "2/3", 0.8506], ["S", "2b", "1/3", "2/3", 0.4795], ["S", "6c", 0.0878, 0.2546, 0.7486], ["S", "6c", 0.1109, 0.5897, 0.0003]], "relaxed_in": "r²SCAN", "starting_structure": "a guess, made by putting other elements into another crystal's structure, and relaxing or resizing it with learned potentials"}, "values": {"band_gap_eV": 2.95, "gap_type": "indirect", "valence_top_at": "Γ", "conduction_bottom_at": "K", "least_direct_gap_eV": 3.17, "least_direct_gap_at": "M", "band_gap_with_spin_orbit_eV": 2.92}, "ground_state": {"method": "r²SCAN", "program": "dft", "energy_above_hull_meV_per_atom": 0, "band_gap_eV": 2.42, "magnetic_order": "none"}, "notes_on_the_results": {"notes": ["The gap with spin–orbit coupling is HSE06's, less the 0.03 eV that the coupling takes from the gap in r²SCAN on this structure."]}, "run_times": {"this_property": ["HSE06 single point with band energies (24 atoms, 36 k-points, bands at 3 k-points): 66 s on 32 vCPUs (Intel Xeon).", "r²SCAN+SOC single point with band energies (24 atoms, 36 k-points, with a search for the band edges over many further k-points): 3.8 min on 16 vCPUs (Intel Xeon).", "Together these used 96 vCPU-minutes.", "Of these, the runs added for a study of the band edges with spin–orbit coupling (methods run: r²SCAN+SOC) used 61 vCPU-minutes.", "A calculation may also rest on runs that weren't added for it."]}}